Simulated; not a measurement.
{"title": "Ordered monolayers of R–COOH (R = 12,12,12-trifluorododecyl) on bare TiN(100)", "method": "Plane-wave PAW DFT in VASP 6.6.1, at 0 K with no vibrations. rev-vdW-DF2 relaxed the structures, and r²SCAN+rVV10, optB88-vdW and BEEF-vdW are single points on those. The three vdW-DFs use VASP's recommended PAW datasets at 500 eV, and r²SCAN+rVV10 harder ones at 600 eV. The single points have real-space projectors, a dipole correction and on a metal a finer mesh of k-points than the relaxations. Smearing is Gaussian, of 0.15 eV on a metal and otherwise 0.03, and energies are extrapolated to none. At each density, rigid molecules with extended chains were packed from random starts, the learned potential PET-MAD-S with D3 relaxed and varied the best of those, and DFT relaxed the lowest few. The free molecule is the lowest of up to four conformers, with its chain extended.", "known_errors": "This kind of calculation missed our marks against measured monolayers, each of which was compared at its measured density, or else at the one with the lowest energy per molecule. For 33 layers the change of work function was off by 0.5 to 0.6 eV (69 to 87%, by the functional), mostly too negative, which is about as poor as guessing one value. Only 8 of those were measured from a clean face, and there rev-vdW-DF2 was off by 0.4 eV (56%). The tilts of 22 were off by 23° (109%), mostly too large. The thicknesses of 13 were off by 18%, and the densities of 18 by 19%, both mostly too small. The energies are unchecked. A second, harder search of 55 random layers found a packing over 0.1 eV lower for 3 of them, by up to 0.3 eV (16%). It moved their changes of work function, which depend strongly on the packing, by about 0.14 eV (12%) on average, and by up to 1.6 eV. Finer k-points moved 16 layers' energies by at most 0.02 eV (0.3% on average). The layer is a perfect crystal with at most three molecules in its cell, on a flat face. So small a cell can space the heads unevenly, which overstates a layer's crowding. A real layer has disordered chains, domains and pinholes, and may rebuild the face, as thiolates do on Cu, Ag and Au by binding adatoms. The search started from the stated form of the head, with acidic protons free to move, so another form may be lower. No barrier to forming the layer, or to its falling apart, was calculated. The energies leave out the entropy that a gas loses on binding, and any solvent, so they don't by themselves say which density forms. ", "face": {"name": "bare TiN(100)", "made": "The slab was cut from the bulk crystal, with 4 atomic layers. The lowest 2 are held at the bulk's places. It keeps the lattice constants of r²SCAN+rVV10, and was relaxed again in each layer's own cell."}, "molecule": {"formula": "C₁₃H₂₃F₃O₂", "smiles": "OC(=O)CCCCCCCCCCCC(F)(F)F", "R": "12,12,12-trifluorododecyl"}, "equation": "R–COOH → RCOO* + ½ H₂", "notation": "* marks what is on the face, and a negative energy is downhill from the clean face and the gas. A tilt is from the face's normal, and the thickness runs from the clean face's highest atom to each molecule's highest, both other than H, and is averaged over the cell's molecules. The change of work function is that of the vacuum level over the face, against that under the slab.", "layers": [{"molecules_per_nm²": 4.48, "area_per_molecule_Å²": 22.3, "molecules_in_the_cell": 2, "k_points": "6×6", "energy_of_the_equation_per_molecule_eV": {"rev-vdW-DF2": -3.25, "r²SCAN+rVV10": -3.54, "optB88-vdW": -3.88, "BEEF-vdW": -2.88}, "energy_per_area_in_rev-vdW-DF2_eV_per_nm²": -14.6, "change_of_work_function_eV": {"rev-vdW-DF2": 1.57, "r²SCAN+rVV10": 1.71, "optB88-vdW": 1.63, "BEEF-vdW": 1.73}, "work_function_of_the_clean_slab_eV": {"rev-vdW-DF2": 3.19, "r²SCAN+rVV10": 2.78, "optB88-vdW": 3.18, "BEEF-vdW": 3.14}, "tilt_of_each_tail_degrees": [38, 38], "thickness_Å": 16.0, "gauche_bonds_within_the_cell's_tails": 0, "each_molecule's_bonds_to_the_face_Å": ["O–Ti 2.07, O–Ti 2.08", "O–Ti 2.06, O–Ti 2.09"], "packings_relaxed_with_the_potential": 80, "DFT's_other_packings_above_it_eV_per_molecule": [0.04, 0.05]}, {"molecules_per_nm²": 3.74, "area_per_molecule_Å²": 26.8, "molecules_in_the_cell": 1, "k_points": "7×10", "energy_of_the_equation_per_molecule_eV": {"rev-vdW-DF2": -3.17, "r²SCAN+rVV10": -3.48, "optB88-vdW": -3.79, "BEEF-vdW": -2.83}, "energy_per_area_in_rev-vdW-DF2_eV_per_nm²": -11.9, "change_of_work_function_eV": {"rev-vdW-DF2": 0.97, "r²SCAN+rVV10": 1.08, "optB88-vdW": 1.02, "BEEF-vdW": 1.11}, "work_function_of_the_clean_slab_eV": {"rev-vdW-DF2": 3.2, "r²SCAN+rVV10": 2.8, "optB88-vdW": 3.2, "BEEF-vdW": 3.15}, "tilt_of_each_tail_degrees": [49], "thickness_Å": 14.1, "gauche_bonds_within_the_cell's_tails": 0, "each_molecule's_bonds_to_the_face_Å": ["O–Ti 2.07, O–Ti 2.08"], "packings_relaxed_with_the_potential": 76, "DFT's_other_packings_above_it_eV_per_molecule": [0.08, 0.13]}, {"molecules_per_nm²": 3.2, "area_per_molecule_Å²": 31.2, "molecules_in_the_cell": 2, "k_points": "5×6", "energy_of_the_equation_per_molecule_eV": {"rev-vdW-DF2": -3.14, "r²SCAN+rVV10": -3.43, "optB88-vdW": -3.74, "BEEF-vdW": -2.84}, "energy_per_area_in_rev-vdW-DF2_eV_per_nm²": -10.0, "change_of_work_function_eV": {"rev-vdW-DF2": 0.86, "r²SCAN+rVV10": 0.98, "optB88-vdW": 0.9, "BEEF-vdW": 0.99}, "work_function_of_the_clean_slab_eV": {"rev-vdW-DF2": 3.18, "r²SCAN+rVV10": 2.79, "optB88-vdW": 3.19, "BEEF-vdW": 3.14}, "tilt_of_each_tail_degrees": [55, 55], "thickness_Å": 12.6, "gauche_bonds_within_the_cell's_tails": 0, "each_molecule's_bonds_to_the_face_Å": ["O–Ti 2.07, O–Ti 2.10", "O–Ti 2.09, O–Ti 2.09"], "packings_relaxed_with_the_potential": 80, "DFT's_other_packings_above_it_eV_per_molecule": [0.01, 0.06]}], "between_the_densities": {"molecules_per_nm²_with_the_lowest_energy_per_molecule": {"rev-vdW-DF2": 4.48, "r²SCAN+rVV10": 4.48, "optB88-vdW": 4.48, "BEEF-vdW": 4.48}, "one_density_is_within_0.05_eV_of_the_lowest_in_every_method": true, "energy_of_each_added_molecule_eV": {"from 3.20 to 3.74 per nm²": {"rev-vdW-DF2": -3.4, "r²SCAN+rVV10": -3.7, "optB88-vdW": -4.1, "BEEF-vdW": -2.8}, "from 3.74 to 4.48 per nm²": {"rev-vdW-DF2": -3.6, "r²SCAN+rVV10": -3.9, "optB88-vdW": -4.3, "BEEF-vdW": -3.1}}, "note": "An added molecule's energy is a small difference between two layers, which magnifies their errors several times."}, "structure_of_one_layer": {"molecules_per_nm²": 4.48, "cell_Å": [[5.799, 3.314, 0.0], [-3.314, 5.799, 0.0], [0.0, 0.0, 42.0]], "atoms_Å": ["Ti -0.41 2.07 1.00 held", "N 1.66 2.49 1.00 held", "Ti 1.66 2.49 3.11 held", "N 3.73 2.90 3.11 held", "Ti 3.73 2.90 5.24", "N 0.00 -0.00 5.26", "Ti 0.00 0.01 7.38", "N 2.91 7.07 7.32", "Ti 1.24 4.56 1.00 held", "N 3.31 4.97 1.00 held", "Ti 3.31 4.97 3.11 held", "N -0.41 2.07 3.11 held", "Ti -0.42 2.05 5.23", "N 1.65 2.49 5.26", "Ti 1.65 2.47 7.39", "N -1.22 6.20 7.32", "Ti 2.90 7.04 1.00 held", "N -0.83 4.14 1.00 held", "Ti -0.83 4.14 3.11 held", "N 1.24 4.56 3.11 held", "Ti 1.27 4.55 5.23", "N 3.32 4.97 5.26", "Ti 3.30 4.98 7.38", "N 3.73 2.90 7.38", "Ti -1.24 6.21 1.00 held", "N 0.83 6.63 1.00 held", "Ti 0.83 6.63 3.11 held", "N 2.90 7.04 3.11 held", "Ti 2.87 7.05 5.23", "N -0.83 4.14 5.24", "Ti -0.83 4.15 7.21", "N -0.44 2.09 7.31", "Ti 3.73 2.90 1.00 held", "N 0.00 0.00 1.00 held", "Ti 0.00 0.00 3.11 held", "N -1.24 6.21 3.11 held", "Ti -1.24 6.24 5.23", "N 0.83 6.62 5.26", "Ti 0.84 6.63 7.38", "N 1.23 4.53 7.31", "O 3.03 5.19 9.42", "C 1.99 5.66 10.00", "O 1.07 6.33 9.43", "C 1.87 5.38 11.48", "C 0.44 5.38 12.02", "C 0.40 4.83 13.45", "C -1.01 4.70 14.03", "C -1.01 4.09 15.43", "C -2.40 3.92 16.03", "C -2.38 3.31 17.43", "C -3.77 3.15 18.06", "C -3.71 2.53 19.45", "C -5.08 2.39 20.12", "C -4.95 1.77 21.51", "C -6.26 1.65 22.25", "F -7.21 0.99 21.50", "F -6.80 2.87 22.57", "F -6.14 0.96 23.42", "H 2.35 4.41 11.66", "H 2.48 6.14 12.02", "H -0.20 4.77 11.36", "H 0.02 6.40 11.99", "H 0.88 3.84 13.46", "H 1.01 5.47 14.11", "H -1.49 5.69 14.06", "H -1.63 4.08 13.36", "H -0.39 4.71 16.11", "H -0.51 3.10 15.40", "H -3.02 3.29 15.36", "H -2.90 4.91 16.07", "H -1.76 3.94 18.10", "H -1.89 2.32 17.39", "H -4.40 2.52 17.40", "H -4.26 4.14 18.11", "H -3.06 3.15 20.10", "H -3.23 1.54 19.39", "H -5.74 1.76 19.49", "H -5.56 3.38 20.20", "H -4.27 2.35 22.15", "H -4.54 0.75 21.44", "O 1.34 2.25 9.44", "C 0.64 1.33 10.00", "O 0.20 0.29 9.41", "C 0.28 1.52 11.46", "C -0.56 0.39 12.05", "C -1.07 0.72 13.45", "C -1.95 -0.38 14.05", "C -2.49 -0.03 15.43", "C -3.37 -1.13 16.04", "C -3.89 -0.79 17.43", "C -4.74 -1.89 18.06", "C -5.24 -1.52 19.45", "C -6.06 -2.63 20.12", "C -6.54 -2.20 21.51", "C -7.30 -3.26 22.24", "F -6.54 -4.35 22.57", "F -8.35 -3.74 21.48", "F -7.85 -2.79 23.40", "H 1.21 1.69 12.03", "H -0.28 2.47 11.51", "H 0.04 -0.54 12.08", "H -1.40 0.18 11.38", "H -0.21 0.90 14.13", "H -1.64 1.67 13.42", "H -2.80 -0.57 13.36", "H -1.38 -1.32 14.10", "H -3.07 0.91 15.38", "H -1.64 0.17 16.12", "H -2.79 -2.07 16.08", "H -4.22 -1.33 15.36", "H -4.48 0.15 17.38", "H -3.03 -0.57 18.10", "H -4.14 -2.82 18.11", "H -5.60 -2.11 17.40", "H -5.85 -0.60 19.39", "H -4.37 -1.28 20.10", "H -5.46 -3.54 20.20", "H -6.94 -2.87 19.49", "H -7.20 -1.32 21.44", "H -5.68 -1.92 22.15"]}, "run_times": ["rev-vdW-DF2 relaxation of a molecule in VASP, with the learned potential PET-MAD-S choosing the steps, 2 runs (41 atoms): 472 to 849 s each on 32 vCPUs (AMD EPYC).", "single points of a molecule in VASP, in rev-vdW-DF2, optB88-vdW, BEEF-vdW (41 atoms): 527 s on 32 vCPUs (AMD EPYC).", "single points of a molecule in VASP, in r²SCAN+rVV10 (41 atoms): 388 s on 32 vCPUs (Intel Xeon).", "rev-vdW-DF2 relaxation of a molecule in VASP, with the learned potential PET-MAD-S choosing the steps (2 atoms): 160 s on 8 vCPUs (AMD EPYC).", "single points of a molecule in VASP, in rev-vdW-DF2, optB88-vdW, BEEF-vdW (2 atoms): 206 s on 8 vCPUs (AMD EPYC).", "single points of a molecule in VASP, in r²SCAN+rVV10 (2 atoms): 183 s on 8 vCPUs (AMD EPYC).", "search over packings with the learned potential PET-MAD-S and D3, 2 runs (120 to 136 atoms): 557 to 1,321 s each on 32 vCPUs (AMD EPYC).", "rev-vdW-DF2 relaxation in VASP, with the learned potential PET-MAD-S choosing the steps, 11 runs (56 to 136 atoms): 1,464 to 4,440 s each on 32 vCPUs (AMD EPYC, Intel Xeon).", "rev-vdW-DF2 relaxation in VASP, with the learned potential PET-MAD-S choosing the steps, 5 runs (24 to 40 atoms): 1,308 to 7,498 s each on 16 vCPUs (AMD EPYC, Intel Xeon).", "single points in VASP, in rev-vdW-DF2, optB88-vdW, BEEF-vdW, 5 runs (56 to 136 atoms): 1,777 to 7,114 s each on 32 vCPUs (AMD EPYC, Intel Xeon).", "single points in VASP, in rev-vdW-DF2, optB88-vdW, BEEF-vdW, 3 runs (24 to 40 atoms): 1,987 to 7,409 s each on 16 vCPUs (AMD EPYC).", "single points in VASP, in r²SCAN+rVV10, 6 runs (24 to 136 atoms): 3,061 to 14,230 s each on 32 vCPUs (AMD EPYC, Intel Xeon).", "single points in VASP, in rev-vdW-DF2, with spin, 3 runs (64 to 136 atoms): 919 to 2,681 s each on 32 vCPUs (AMD EPYC, Intel Xeon).", "search over packings with the learned potential PET-MAD-S and D3 (64 atoms): 534 s on 16 vCPUs (AMD EPYC)."]}